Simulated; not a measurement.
{"series": "The 180° wall on (21-30), an IDB* with a kink every 2½ cells, whose step moves those kinks, in AlN with about 4% of its Al replaced, in arrangement 2", "what_changes": "the guests", "about": "These values are gathered from the members' own records, and the series may have further members that aren't given here. A pair of members is compared in the methods that have both. The methods disagree on it if two put it in opposite orders, each by more than any stated margin, and it's otherwise too close to tell if one is within that margin. Signs are counted likewise. A percentage is null where the mean size is within the margin. Agreement between methods doesn't show that they're right.", "quantities": [{"quantity": "the wall's energy, in mJ/m²", "methods_and_checks": ["Plane-wave PAW DFT at 0 K in the DFT code. The structures are r²SCAN+rVV10's, and the other methods are single points on those, scaled to their own lattices. No directly measured wall energy was found to check these against."], "members": [{"member": "B", "r²SCAN+rVV10": 310.0, "r²SCAN": 296.0, "PBEsol": 302.0, "LDA": 318.0, "HSE06": 300.0}, {"member": "Sc", "r²SCAN+rVV10": 285.0, "r²SCAN": 270.0, "PBEsol": 279.0, "LDA": 294.0, "HSE06": 274.0}], "agreement": {"margin": 10.0, "all methods": {"on_each_member's_sign": {"agree": 2, "disagree": 0}, "on_each_pair's_order": {"agree": 1, "disagree": 0}}, "r²SCAN against r²SCAN+rVV10": {"on_each_member's_sign": {"agree": 2, "disagree": 0}, "on_each_pair's_order": {"agree": 1, "disagree": 0}, "mean_difference": -14.5, "mean_absolute_difference_as_percent_of_the_mean_size": 4.9, "mean_absolute_difference_in_changes_between_members_as_percent_of_their_mean_size": 4.0}, "PBEsol against r²SCAN+rVV10": {"on_each_member's_sign": {"agree": 2, "disagree": 0}, "on_each_pair's_order": {"agree": 1, "disagree": 0}, "mean_difference": -7.0, "mean_absolute_difference_as_percent_of_the_mean_size": 2.4, "mean_absolute_difference_in_changes_between_members_as_percent_of_their_mean_size": 8.0}, "LDA against r²SCAN+rVV10": {"on_each_member's_sign": {"agree": 2, "disagree": 0}, "on_each_pair's_order": {"agree": 1, "disagree": 0}, "mean_difference": 8.5, "mean_absolute_difference_as_percent_of_the_mean_size": 2.9, "mean_absolute_difference_in_changes_between_members_as_percent_of_their_mean_size": 4.0}, "HSE06 against r²SCAN+rVV10": {"on_each_member's_sign": {"agree": 2, "disagree": 0}, "on_each_pair's_order": {"agree": 1, "disagree": 0}, "mean_difference": -10.5, "mean_absolute_difference_as_percent_of_the_mean_size": 3.5, "mean_absolute_difference_in_changes_between_members_as_percent_of_their_mean_size": 4.0}}}]}